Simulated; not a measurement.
{"title": "Diffusion of Ge through ZrN, as an interstitial", "series": ["Ge in conducting nitrides, between the sites", "Guests in ZrN, between the sites"], "method": "Plane-wave PAW DFT in our DFT code, in a neutral periodic cell of the ideal crystal, of fixed size, at 0 K, with no zero-point energy or spin–orbit coupling. The learned potential PET-OMat-S 1.0 proposed starting structures, and gives none of the values. r²SCAN relaxed them with quicker settings: a 2×2×2 k-mesh, a smearing of 0.2 eV, coarser grids, larger cores for a host's late metals, and plane waves that fade out around 390 eV. r²SCAN's energies are single points at those structures, on a 6×6×6 mesh (interpolated from a coarser one) with that cutoff at 510 eV and a search for lower electronic and magnetic states, and are extrapolated from a smearing of 0.1 eV to none. PBEsol, RPBE and optB86b-vdW gave single points on the coarse mesh, with spin only where r²SCAN has moments and with those structures stretched to each one's own lattice, and take r²SCAN's correction for the mesh.", "search": "The potential found 11 forms and tried 80 paths between them. r²SCAN then made 14 relaxations, screened the saddles that could matter by single points, and made 2 climbing-image elastic bands, from bent starts. No saddle's vibrations were calculated. The search lets the guest push out a host atom that stays near, but adds no other defect to the ideal crystal. This is diffusion through the perfect lattice, while in a real film grain boundaries are often much faster.", "definitions": "The migration barrier is the highest saddle of the lowest path found on which the guest can travel without end, over the defect's lowest form. The highest saddle over the guest's own element is the solution energy plus the barrier. The guest comes from diamond-cubic Ge. A relaxation volume is by how much the defect would swell a free crystal, and directions are on the conventional cell's three axes.", "known_errors": "Interstitials' barriers in compounds haven't been checked against measurements. In tests, a final mesh 1.6 times as dense moved 9 barriers by 0.01 eV on average (0.4% of their size, and 0.03 eV at most), and 21 vacancies' formation energies by 0.03 eV on average (1.4% of their size, and 0.13 eV at most). Cells of twice the size moved 14 barriers by 0.09 eV on average (3.0% of their size, and 0.39 eV at most), and 12 vacancies' formation energies by 0.07 eV on average (2.3% of their size, and 0.29 eV at most). VASP in our DFT code's place moved 7 barriers by 0.01 eV on average (0.3% of their size, and 0.02 eV at most), and 4 vacancies' formation energies by 0.01 eV on average (0.3% of their size, and 0.02 eV at most). The search can miss a lower path or form. Of 53 routes that a test searched again, twice as hard and with other potentials, 4 ended with a saddle or a resting form over 0.1 eV lower, and 2 with one that much higher, by up to 23% of the barrier. ", "host": {"name": "ZrN", "structure": "rock salt", "space_group": "Fm-3m (225)", "r²SCAN lattice constants, Å": [4.586, 4.586, 4.586], "r²SCAN bulk modulus, GPa": 262, "supercell": "128 sites, at least 12.97 Å from their images", "formation energy, eV per atom": {"r²SCAN": -1.94, "PBEsol": -1.94, "RPBE": -1.54, "optB86b-vdW": -1.95}, "r²SCAN mean Bader charges, e": {"Zr": 1.98, "N": -1.98}, "r²SCAN chemical potentials, in eV from the pure elements'": {"Zr-rich (where N vacancies cost nothing)": {"Zr": -0.4, "N": -3.48}, "N-rich (where Zr vacancies cost nothing)": {"Zr": -2.62, "N": -1.26}}}, "values": {"migration barrier, eV": {"r²SCAN": 3.13, "PBEsol": 3.12, "RPBE": 2.87, "optB86b-vdW": 3.03}, "solution energy, eV": {"r²SCAN": 8.1, "PBEsol": 8.19, "RPBE": 7.87, "optB86b-vdW": 8.12}, "highest saddle over the guest's own element, eV": {"r²SCAN": 11.23, "PBEsol": 11.31, "RPBE": 10.74, "optB86b-vdW": 11.15}, "directions": "That barrier is for travel in all three dimensions.", "agreement": "r²SCAN, PBEsol, RPBE and optB86b-vdW put the migration barrier from 2.87 to 3.13 eV, a spread of 8% of r²SCAN's value."}, "rates": {"about": "Each is log₁₀ of a rate in s⁻¹, as ν exp(−E/kT) with that functional's energy. ν is 8.8 THz, the frequency in a sine-shaped well of the limiting hop's r²SCAN height, length and mass. That leaves out the entropy and the number of equivalent hops, which can add two or more decades, and an error of 0.1 eV is 0.75 decades at 400 °C.", "one interstitial's passages over the highest saddle": {"100 °C": {"r²SCAN": -29.3, "PBEsol": -29.2, "RPBE": -25.8, "optB86b-vdW": -28.0}, "400 °C": {"r²SCAN": -10.5, "PBEsol": -10.4, "RPBE": -8.5, "optB86b-vdW": -9.7}, "800 °C": {"r²SCAN": -1.8, "PBEsol": -1.7, "RPBE": -0.5, "optB86b-vdW": -1.3}}}, "the lowest form, in r²SCAN": {"form": "The guest is on a site of N, 0.1 Å from its centre. An atom of N lies off the sites, 1.85 Å from the guest.", "guest's nearest atoms' distances, Å": {"N": [1.85]}, "guest's Bader charge, e": -0.92, "guest's Bader volume, Å³": 16.9, "guest's moment, μB": 0.0, "relaxation volume, Å³": 24.6, "atoms around the guest (x y z from it, Å)": "N 1.07 1.07 -1.06; Zr 0.06 0.06 2.45; Zr -2.45 0.07 -0.07; Zr 0.07 -2.45 -0.07; Zr 0.02 2.54 -0.01; Zr 2.54 0.02 -0.01; Zr 0.02 0.02 -2.54; N 0.06 -2.27 2.27; N -2.27 0.06 2.27; N -2.27 -2.27 -0.06; N 2.40 -2.27 -0.06; N -2.27 2.40 -0.06; N -2.27 0.06 -2.40; N 0.06 -2.27 -2.40; N 2.40 0.06 2.27; N 0.06 2.40 2.27"}, "the highest saddle, in r²SCAN": {"on a hop in which": "the guest moves 1.54 Å and an atom of N moves 1.45 Å", "guest's nearest atoms' distances, Å": {"N": [1.86, 2.32], "Zr": [2.31, 2.31]}, "guest's Bader charge, e": -0.24, "guest's Bader volume, Å³": 14.0, "guest's moment, μB": 0.0, "relaxation volume, Å³": 27.5, "atoms around the guest (x y z from it, Å)": "N -1.31 1.31 0.00; Zr 1.99 1.18 0.00; Zr -1.18 -1.99 0.00; N 1.64 -1.64 0.00; Zr -0.83 0.83 2.29; Zr -0.83 0.83 -2.30; N 1.60 0.89 2.33; N -0.89 -1.60 2.33; N -0.89 -1.60 -2.33; N 1.60 0.89 -2.34; Zr 1.44 -1.44 2.22; Zr 1.44 -1.44 -2.23; Zr -3.27 0.77 0.00; Zr -0.77 3.27 0.00"}, "path": {"about": "Energies here are r²SCAN's with the quicker settings, over form A, which is the lowest with the final ones. These hops can be repeated without end, and each round advances the guest by 1.62 Å along [1 -1 0] on average.", "forms": {"A": {"energy, eV": 0.0, "form": "The guest is on a site of N, 0.1 Å from its centre. An atom of N lies off the sites, 1.85 Å from the guest."}, "B": {"energy, eV": 3.09, "form": "The guest lies off the sites, 1.62 Å from the nearest."}}, "hops": [{"from": "A", "to": "B", "in which": "the guest moves 1.54 Å and an atom of N moves 1.45 Å", "top, eV": 3.2}, {"from": "B", "to": "A", "in which": "the guest moves 1.54 Å and an atom of N moves 1.45 Å", "top, eV": 3.2}]}, "run_times": ["r²SCAN relaxation of the perfect supercell, in our DFT code (128 atoms): 57 s on 16 vCPUs (AMD EPYC).", "r²SCAN single points at the full cutoff, on the fine mesh with a search for lower electronic states, and on the coarse mesh, in our DFT code, 2 runs (128 to 129 atoms): 1,086 to 1,172 s each on 16 vCPUs (AMD EPYC, Intel Xeon).", "single points in PBEsol, RPBE, optB86b-vdW, in our DFT code, 2 runs (128 to 129 atoms): 121 to 600 s each on 8 vCPUs (AMD EPYC, AMD EPYC 9755).", "relaxations of a reference crystal or molecule in each functional, in our DFT code, 8 runs (2 to 8 atoms): 6 to 21 s each on 8 vCPUs (AMD EPYC).", "a search for forms and paths with the learned potential PET-OMat-S 1.0, which only proposes structures (129 atoms): 2,949 s on 8 vCPUs (AMD EPYC).", "a stretch of the search for the lowest path, which is many r²SCAN relaxations and elastic bands, in our DFT code, 2 runs (129 atoms): 332 to 3,829 s each on 16 vCPUs (AMD EPYC, Intel Xeon).", "r²SCAN single points at the full cutoff, on the fine mesh with a search for lower electronic states, and on the coarse mesh, in our DFT code (129 atoms): 865 s on 32 vCPUs (Intel Xeon)."]}